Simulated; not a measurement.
{"series": "Ordered monolayers: R = 11-hydroxyundecyl; bare Mo(110); 3.58 molecules per nm²", "what_changes": "the head", "about": "These values are gathered from the members' own records, and the series may have further members that aren't given here. A pair of members is compared in the methods that have both. The methods disagree on it if two put it in opposite orders, each by more than any stated margin, and it's otherwise too close to tell if one is within that margin. Signs are counted likewise. A percentage is null where the mean size is within the margin. Agreement between methods doesn't show that they're right.", "quantities": [{"quantity": "the energy of the equation, per molecule, in eV", "methods_and_checks": ["Plane-wave PAW DFT in VASP 6.6.1, at 0 K with no vibrations. rev-vdW-DF2 relaxed the structures, and r²SCAN+rVV10, optB88-vdW and BEEF-vdW are single points on those. These calculations missed our marks against measured monolayers, as their changes of work function are off by 69 to 87%, mostly too negative, and their energies are unchecked. A second, harder search of 55 random layers found a packing over 0.1 eV lower for 3 of them, by up to 0.3 eV (16%). It moved their changes of work function, which depend strongly on the packing, by about 0.14 eV (12%) on average, and by up to 1.6 eV."], "members": [{"member": "R–COOH → RCOO* + ½ H₂", "note": "A carboxylate has bent over, and binds through its carbon too, with two single C–O bonds. Its dipole is unlike the upright form's.", "rev-vdW-DF2": -3.34, "r²SCAN+rVV10": -3.52, "optB88-vdW": -3.73, "BEEF-vdW": -2.58}, {"member": "R–PO(OH)₂ → RPO₃H* + ½ H₂", "rev-vdW-DF2": -3.51, "r²SCAN+rVV10": -3.73, "optB88-vdW": -4.0, "BEEF-vdW": -2.9}, {"member": "R–SH → RS* + ½ H₂", "rev-vdW-DF2": -3.5, "r²SCAN+rVV10": -3.67, "optB88-vdW": -3.8, "BEEF-vdW": -3.05}], "agreement": {"margin": 0.1, "all methods": {"on_each_member's_sign": {"agree": 3, "disagree": 0}, "on_each_pair's_order": {"agree": 1, "disagree": 1, "too_close_to_tell": 1}}, "r²SCAN+rVV10 against rev-vdW-DF2": {"on_each_member's_sign": {"agree": 3, "disagree": 0}, "on_each_pair's_order": {"agree": 2, "disagree": 0, "too_close_to_tell": 1}, "mean_difference": -0.19, "mean_absolute_difference_as_percent_of_the_mean_size": 5.5, "mean_absolute_difference_in_changes_between_members_as_percent_of_their_mean_size": 29.4}, "optB88-vdW against rev-vdW-DF2": {"on_each_member's_sign": {"agree": 3, "disagree": 0}, "on_each_pair's_order": {"agree": 1, "disagree": 0, "too_close_to_tell": 2}, "mean_difference": -0.393, "mean_absolute_difference_as_percent_of_the_mean_size": 11.4, "mean_absolute_difference_in_changes_between_members_as_percent_of_their_mean_size": 111.8}, "BEEF-vdW against rev-vdW-DF2": {"on_each_member's_sign": {"agree": 3, "disagree": 0}, "on_each_pair's_order": {"agree": 2, "disagree": 0, "too_close_to_tell": 1}, "mean_difference": 0.607, "mean_absolute_difference_as_percent_of_the_mean_size": 17.6, "mean_absolute_difference_in_changes_between_members_as_percent_of_their_mean_size": 182.4}}}, {"quantity": "the change of work function, in eV", "methods_and_checks": ["Plane-wave PAW DFT in VASP 6.6.1, at 0 K with no vibrations. rev-vdW-DF2 relaxed the structures, and r²SCAN+rVV10, optB88-vdW and BEEF-vdW are single points on those. These calculations missed our marks against measured monolayers, as their changes of work function are off by 69 to 87%, mostly too negative, and their energies are unchecked. A second, harder search of 55 random layers found a packing over 0.1 eV lower for 3 of them, by up to 0.3 eV (16%). It moved their changes of work function, which depend strongly on the packing, by about 0.14 eV (12%) on average, and by up to 1.6 eV."], "members": [{"member": "R–COOH → RCOO* + ½ H₂", "note": "A carboxylate has bent over, and binds through its carbon too, with two single C–O bonds. Its dipole is unlike the upright form's.", "rev-vdW-DF2": -0.79, "r²SCAN+rVV10": -0.87, "optB88-vdW": -0.74, "BEEF-vdW": -0.63}, {"member": "R–PO(OH)₂ → RPO₃H* + ½ H₂", "rev-vdW-DF2": -2.49, "r²SCAN+rVV10": -2.6, "optB88-vdW": -2.46, "BEEF-vdW": -2.34}, {"member": "R–SH → RS* + ½ H₂", "rev-vdW-DF2": -1.37, "r²SCAN+rVV10": -1.43, "optB88-vdW": -1.34, "BEEF-vdW": -1.22}], "agreement": {"margin": 0.3, "all methods": {"on_each_member's_sign": {"agree": 3, "disagree": 0}, "on_each_pair's_order": {"agree": 3, "disagree": 0}}, "r²SCAN+rVV10 against rev-vdW-DF2": {"on_each_member's_sign": {"agree": 3, "disagree": 0}, "on_each_pair's_order": {"agree": 3, "disagree": 0}, "mean_difference": -0.0833, "mean_absolute_difference_as_percent_of_the_mean_size": 5.4, "mean_absolute_difference_in_changes_between_members_as_percent_of_their_mean_size": 2.9}, "optB88-vdW against rev-vdW-DF2": {"on_each_member's_sign": {"agree": 3, "disagree": 0}, "on_each_pair's_order": {"agree": 3, "disagree": 0}, "mean_difference": 0.0367, "mean_absolute_difference_as_percent_of_the_mean_size": 2.4, "mean_absolute_difference_in_changes_between_members_as_percent_of_their_mean_size": 1.2}, "BEEF-vdW against rev-vdW-DF2": {"on_each_member's_sign": {"agree": 3, "disagree": 0}, "on_each_pair's_order": {"agree": 3, "disagree": 0}, "mean_difference": 0.153, "mean_absolute_difference_as_percent_of_the_mean_size": 9.9, "mean_absolute_difference_in_changes_between_members_as_percent_of_their_mean_size": 0.6}}}]}